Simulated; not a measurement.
{"material": "P6₃/mmc Nb₂GaC(0001) on Fm-3m MgS(100)", "family": "metals on semiconductors and insulators", "design": {"substrate": "MgS", "film": "Nb2GaC", "fit": 1}, "method": "One abrupt interface between two stoichiometric slabs in vacuum, at 0 K, with the film strained to the substrate. Indices are on the axes of each space group's standard setting. Each crystal was relaxed beforehand in r²SCAN+rVV10 in VASP. The learned potential PET-MAD ranked its faces and endings, and with D3 chose the arrangement, and but for magnetic metals and some other magnets set the film's thinning and inner displacements and each slab's far face, which DFT holds as they are. r²SCAN+rVV10 in our DFT code (PAW, 480 eV, dipole correction) relaxed up to 6 Å on each side of the interface, and the same atoms of each slab alone, for up to three pairs of endings. The values are those of the pair with the highest work of separation less the cost of its two cuts, which is the potential's less what the bare slabs gain in DFT. Band edges are those of the unstrained bulk crystals in HSE06, plus any spin–orbit shift from r²SCAN in VASP, lined up by the atoms' potentials in each slab's middle, and followed to the interface along any field there.", "check_against_measurements": {"summary": "The barriers were compared with published measurements on 249 pairs, whatever face was measured and with a pair's two barriers related by its measured gap, and were 0.45 eV off for electrons and 0.53 for holes (root mean square), with the largest misses on wide gaps. Their differences between two substrates under one metal beat predicting none, though for electrons only narrowly without the gaps of over 5 eV, but those between two metals on one substrate didn't: they were 0.44 eV off against 0.38, though 70% of those measured at 0.2 eV or more had the right sign. The works were compared with those of 62 pairs, mostly from liquid drops on ceramics or glass and then raised by 28% (the median by which the solid metals' calculated surface energies exceed their liquids' measured surface tensions), and were 0.76 J/m² too high on average, most of all on nitrides, SiC and diamond, and their differences were worse than predicting none (1.04 against 0.54 J/m²). The dipole is unchecked. Where two metals' barriers were calculated to differ by 0.65 eV or more, the measured difference was typically a third of that, so a ranking of metals is the calculation's, and may not hold in real contacts. The 25 electron barriers that were calculated at 0.6 eV or less, with 1.5 eV or more for holes, were 0.5 eV too low on average. About a fifth of the library was added after this comparison: most of its magnets, ordered alloys and semimetals, every crystal of over 24 atoms, and those with Pr, Nd or a noble gas. Eleven electron barriers with those metals, seven of them Cr's, were then 0.77 eV off, or 0.43 without Cr on BN, which was 2.2 eV too low. Three more were stopped unfinished.", "properties": {"electron barrier": {"bar": "missed, with an error in a change of substrate of 0.63 eV, against a bar of 0.40 and 1.31 for predicting no change", "least_change_taken_as_resolved": "0.65 eV"}, "hole barrier": {"bar": "missed, with an error in a change of substrate of 0.80 eV, against a bar of 0.40 and 1.71 for predicting no change", "least_change_taken_as_resolved": "0.8 eV"}}, "failed": {"a barrier's change between two metals on one substrate": "an error of 0.44 eV, against a bar of 0.40 and 0.38 for predicting no change", "work of separation": "an error in a change of 1.04 J/m², against a bar of 0.45 and 0.54 for predicting no change"}}, "known_limit": "Against measurements of liquid metals on crystals with a gap, this method's works of separation did worse than predicting no change. They are those of ideal, clean faces, and can be many times the measured ones, above all on diamond, SiC and nitrides. Our DFT code often warns that a k-mesh, which is shifted off Γ, lacks the crystal's symmetry. For 107 bulk crystals with that warning, the HSE06 gaps were within 0.1 eV of VASP's. Its effect on the slabs is untested.", "warnings": ["Nothing tests how far the two crystals would react in time, or whether this interface could be grown. Other faces, endings or oxygen contents can give very different values."], "substrate": {"formula": "MgS", "space_group": "Fm-3m", "lattice_lengths_A": [5.18, 5.18, 5.18], "face": "(100)", "cells_in_the_ending": 1, "outer_planes_before_relaxing": "MgS, MgS at 2.6 Å", "on_the_relaxed_bare_face": "each element's outermost atom lies at a depth of 0.0 Å for S and 0.2 Å for Mg", "hse06_gap_eV": 3.83, "r2scan_rvv10_gap_without_spin_orbit_coupling_eV": 3.46, "spin_orbit_coupling_included": false, "bare_ionisation_energy_eV": 5.99, "bare_electron_affinity_eV": 2.16}, "film": {"formula": "Nb2GaC", "space_group": "P6_3/mmc", "lattice_lengths_A": [3.126, 3.126, 13.54], "face": "(0001)", "cells_in_the_ending": 1, "outer_planes_before_relaxing": "Nb, C at 1.2 Å, Nb at 2.5 Å", "on_the_relaxed_bare_face": "each element's outermost atom lies at a depth of 0.0 Å for Nb, 1.2 Å for C and 4.7 Å for Ga", "note": "The lattice lengths are the unstrained crystal's, and the bare levels the strained film's.", "bare_work_function_eV": 4.87}, "fit": "5 cells of Nb₂GaC(0001) on 3 of MgS(100), with [1-100] along [001], in 40.3 Å² and 82 atoms; the film is strained by −0.6% and −4.3% in the plane and +2.1% along its normal", "values": {"electron_barrier_eV": 0.01, "hole_barrier_eV": 3.82, "work_of_separation_J_per_m2": 1.8, "shortest_distance_across_A": 2.65, "interface_dipole_eV": 2.7}, "standard_errors": {}, "definitions": {"electron_barrier_eV": "The substrate's conduction edge less the Fermi level.", "hole_barrier_eV": "The Fermi level less the substrate's valence edge.", "work_of_separation_J_per_m2": "The energy to part the interface into two relaxed slabs, with the film still strained.", "shortest_distance_across_A": "The shortest distance between an atom of the substrate and one of the film.", "interface_dipole_eV": "How far joining raises the film's levels against the substrate's, from where a common vacuum level puts them."}, "search": ["the learned potential PET-MAD, with D3's dispersion, relaxed 32 placings of 2 pairs of endings, and has a work of separation of 2.41 J/m² for this one", "MgS ends, before relaxing and in one cell of its face, in MgS, MgS at 2.6 Å", "Nb₂GaC ends, before relaxing and in one cell of its face, in Nb, C at 1.2 Å, Nb at 2.5 Å"], "other_endings": [], "bonding": "shortest distance across 2.65 Å (Nb–S, the film's atom first); contacts within 1.17 times their covalent radii and 0.7 Å of both atoms' shortest: Nb–S 17.4 per nm² at 2.65–2.88 Å, Nb–Mg 22.4 per nm² at 2.90–3.41 Å", "structure": {"cell_A": [[3.663, 3.663, 0.0], [-7.326, 3.663, 0.0], [0.0, 0.0, 43.2]], "symbols": "Mg S Mg S Mg S Mg S Mg S Mg S Mg S Mg S Mg S Mg S Mg S Mg S Mg S Mg S Mg S Mg S Mg S Mg S Mg S Mg S Mg S Ga Nb C Nb Ga Nb C Nb Ga Nb C Nb Ga Nb C Nb Ga Nb C Nb Ga Nb C Nb Ga Nb C Nb Ga Nb C Nb Ga Nb C Nb Ga Nb C Nb", "substrate_atoms": 42, "positions_from_the_learned_potential_A": [[-3.67, 3.66, 6.97], [-1.83, 5.49, 6.79], [-1.83, 5.49, 9.4], [-3.66, 7.32, 9.48], [-3.66, 3.66, 12.04], [-1.83, 5.49, 12.04], [-1.83, 5.49, 14.63], [-0.0, 3.66, 14.63], [-3.66, 3.66, 17.22], [-1.83, 5.49, 17.22], [-1.82, 5.49, 19.75], [-3.65, 3.65, 19.86], [-3.73, 3.72, 22.31], [-1.8, 5.46, 22.52], [3.66, 3.66, 6.97], [-5.5, 5.49, 6.79], [-5.49, 5.49, 9.4], [-0.0, 3.66, 9.48], [0.0, 0.0, 12.04], [-5.49, 5.49, 12.04], [-5.49, 5.49, 14.63], [-3.66, 3.66, 14.63], [0.0, 0.0, 17.22], [1.83, 1.83, 17.22], [1.82, 1.84, 19.75], [-0.01, 0.01, 19.87], [-3.61, 7.26, 22.31], [1.8, 1.86, 22.52], [-0.0, 3.66, 6.97], [-1.83, 1.83, 6.79], [-1.83, 1.83, 9.4], [-3.66, 3.66, 9.48], [0.0, 3.66, 12.04], [-1.83, 1.83, 12.04], [-1.83, 1.83, 14.63], [-3.66, 7.33, 14.63], [0.0, 3.66, 17.22], [-1.83, 1.83, 17.22], [-1.83, 1.83, 19.73], [-0.0, 3.66, 19.88], [-0.0, 3.67, 22.35], [-1.83, 1.84, 22.74], [-5.51, 4.74, 36.41], [0.1, 1.57, 34.25], [-6.73, 3.53, 33.0], [-5.5, 4.76, 31.73], [0.13, 1.6, 29.53], [-5.51, 4.75, 27.33], [-6.76, 3.53, 26.05], [0.11, 1.58, 24.7], [-0.39, 3.28, 36.41], [-2.09, 3.77, 34.25], [-1.6, 2.06, 33.0], [-0.37, 3.29, 31.73], [-2.06, 3.8, 29.53], [-0.37, 3.3, 27.35], [-1.55, 2.11, 26.1], [-2.08, 3.77, 24.7], [2.54, 4.01, 36.41], [0.84, 4.5, 34.25], [1.33, 2.8, 33.0], [2.56, 4.03, 31.73], [0.87, 4.53, 29.53], [2.58, 4.03, 27.33], [1.32, 2.79, 26.08], [0.88, 4.54, 24.96], [-2.58, 5.47, 36.41], [-4.29, 5.97, 34.25], [-3.8, 4.26, 33.0], [-2.57, 5.49, 31.73], [-4.26, 5.99, 29.53], [-2.57, 5.48, 27.33], [-3.8, 4.23, 26.05], [-4.36, 5.92, 24.85], [-3.32, 2.54, 36.41], [-5.03, 3.04, 34.25], [-0.87, 4.99, 33.0], [-3.3, 2.56, 31.73], [-4.99, 3.06, 29.53], [-3.29, 2.58, 27.33], [-0.88, 4.98, 26.08], [-5.07, 2.97, 24.85]], "relaxed_positions_A": [[-3.67, 3.66, 6.97], [-1.83, 5.49, 6.79], [-1.83, 5.49, 9.4], [-3.66, 7.32, 9.48], [-3.66, 3.66, 12.04], [-1.83, 5.49, 12.04], [-1.83, 5.49, 14.63], [0.0, 3.66, 14.63], [-3.66, 3.66, 17.22], [-1.83, 5.49, 17.22], [-1.82, 5.5, 19.84], [-3.64, 3.66, 19.81], [-3.74, 3.73, 22.33], [-1.78, 5.46, 22.43], [3.66, 3.66, 6.97], [-5.5, 5.49, 6.79], [-5.49, 5.49, 9.4], [-0.0, 3.66, 9.48], [0.0, 0.0, 12.04], [-5.49, 5.49, 12.04], [-5.49, 5.49, 14.63], [-3.66, 3.66, 14.63], [0.0, 0.0, 17.22], [1.83, 1.83, 17.22], [1.83, 1.84, 19.84], [-0.01, 0.02, 19.81], [-3.59, 7.24, 22.33], [1.8, 1.88, 22.43], [-0.0, 3.66, 6.97], [-1.83, 1.83, 6.79], [-1.83, 1.83, 9.4], [-3.66, 3.66, 9.48], [0.0, 3.66, 12.04], [-1.83, 1.83, 12.04], [-1.83, 1.83, 14.63], [-3.66, 7.33, 14.63], [0.0, 3.66, 17.22], [-1.83, 1.83, 17.22], [-1.84, 1.82, 19.85], [-0.01, 3.66, 19.81], [0.0, 3.66, 22.34], [-1.82, 1.84, 22.71], [-5.52, 4.74, 36.44], [0.1, 1.57, 34.28], [-6.74, 3.53, 33.03], [-5.5, 4.76, 31.76], [0.13, 1.6, 29.56], [-5.52, 4.75, 27.36], [-6.77, 3.51, 26.08], [0.1, 1.56, 24.74], [-0.39, 3.28, 36.44], [-2.1, 3.77, 34.28], [-1.61, 2.06, 33.03], [-0.38, 3.29, 31.76], [-2.07, 3.8, 29.56], [-0.39, 3.29, 27.35], [-1.56, 2.1, 26.11], [-2.1, 3.75, 24.73], [2.54, 4.01, 36.44], [0.83, 4.5, 34.28], [1.32, 2.8, 33.03], [2.55, 4.03, 31.76], [0.86, 4.53, 29.56], [2.56, 4.02, 27.35], [1.32, 2.78, 26.09], [0.86, 4.52, 24.97], [-2.59, 5.47, 36.44], [-4.3, 5.96, 34.28], [-3.8, 4.26, 33.03], [-2.57, 5.49, 31.76], [-4.27, 5.99, 29.56], [-2.58, 5.47, 27.36], [-3.82, 4.22, 26.08], [-4.35, 5.91, 24.88], [-3.32, 2.54, 36.44], [-5.03, 3.03, 34.28], [-0.87, 4.99, 33.03], [-3.31, 2.56, 31.76], [-5.0, 3.06, 29.56], [-3.31, 2.57, 27.34], [-0.88, 4.98, 26.08], [-5.07, 2.98, 24.88]], "largest_force_eV_per_A": 0.074}, "run_times": ["structure search with the learned potential PET-MAD and D3 (82 atoms): 111 s on 16 vCPUs (AMD EPYC).", "r²SCAN+rVV10 potentials and edges of a bulk crystal in our DFT code (2 atoms): 3 s on 16 vCPUs (AMD EPYC).", "HSE06 band edges of a bulk crystal in our DFT code (2 atoms): 4 s on 16 vCPUs (AMD EPYC).", "r²SCAN+rVV10 relaxation of a slab in our DFT code, 3 runs (40 to 82 atoms): 34 to 155 s each on 16 vCPUs (AMD EPYC, Intel Xeon).", "r²SCAN+rVV10 single point of a slab in our DFT code, 3 runs (40 to 82 atoms): 19 to 317 s each on 16 vCPUs (AMD EPYC, Intel Xeon)."]}